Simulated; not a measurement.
{"series": "Wet etching by HF₂⁻ with NH₄⁺, with 3 further water molecules: Si–H, with F or SiH₃ on the centre", "what_changes": "the number of SiH₃ groups on the centre", "about": "These values are gathered from the members' own records, and the series may have further members that aren't given here. A pair of members is compared in the methods that have both. The methods disagree on it if two put it in opposite orders, each by more than any stated margin, and it's otherwise too close to tell if one is within that margin. Signs are counted likewise. A percentage is null where the mean size is within the margin. Agreement between methods doesn't show that they're right.", "quantities": [{"quantity": "the free-energy barrier at 25 °C, in kJ/mol, as the largest rise from the separate reactants, their complex or an intermediate", "methods_and_checks": ["Each cluster is a free molecule, whose name gives the bond that breaks after a dash, or as atoms 1 and 2 of its SMILES, and one step's rate isn't a film's etch rate. The functionals' values are def2-TZVPD single points by PySCF 2.15.1, in SMD water unless another continuum is named, on B3LYP-D4's structures, which a learned potential proposed, and with B3LYP-D4's vibrations. Any CCSD(T) is Psi4 1.11's DLPNO, with MP2's correction to the basis limit and ωB97M-V's solvation. The separate reactants are the cluster alone, and the etchant with its waters, each at 1 mol/L but for water, which is pure. Every method's barrier is along the path whose top is the lowest found by ωB97M-V, though it may start from a minimum beside that path, and every method's highest free energy is on that same path, which needn't be the lowest by the other methods. These calculations missed their check against measurements. ωB97M-V's barriers are 13 kJ/mol (17%) off on average for molecules in water, and order 49 of 53 clearly different pairs rightly, but its differences are about as far off as the measured ones are large. Against films' etch rates it's 27 kJ/mol (30%) off for Si, Ge and their compounds, and 44 (54%) too low for metals' oxides. It orders only 24 of 35 clear pairs of films rightly, and wrongly makes nitride faster than silica in dilute HF, and Ge slower than Si in H₂O₂.", "The etchant's parts start together, and the cost of bringing them together from a dilute bath is left out."], "members": [{"member": "SiF₃–H", "note": "Associative. Its zero leaves out the coming together of HF₂⁻ and NH₄⁺ from a dilute bath, whose free energy is +11 kJ/mol by ωB97M-V at 1 mol/L, from three waters round each. Its record lists a doubt.", "ωB97M-V": 31.7, "PBE0-D3(BJ)": 33.8, "r²SCAN-D4": 29.2, "LC-ωPBE-D3(BJ)": 33.1, "CCSD(T)": 37.0, "ωB97M-V in C-PCM": 36.6}, {"member": "Si(SiH₃)F₂–H", "note": "Associative. Its zero leaves out the coming together of HF₂⁻ and NH₄⁺ from a dilute bath, whose free energy is +11 kJ/mol by ωB97M-V at 1 mol/L, from three waters round each.", "ωB97M-V": 37.6, "PBE0-D3(BJ)": 40.0, "r²SCAN-D4": 30.8, "LC-ωPBE-D3(BJ)": 45.4, "CCSD(T)": 45.2, "ωB97M-V in C-PCM": 43.3}, {"member": "Si(SiH₃)₃–H", "note": "Associative. Its zero leaves out the coming together of HF₂⁻ and NH₄⁺ from a dilute bath, whose free energy is +11 kJ/mol by ωB97M-V at 1 mol/L, from three waters round each.", "ωB97M-V": 88.8, "PBE0-D3(BJ)": 87.2, "r²SCAN-D4": 82.9, "LC-ωPBE-D3(BJ)": 91.5, "ωB97M-V in C-PCM": 94.4}], "agreement": {"margin": 4.0, "all methods": {"on_each_member's_sign": {"agree": 3, "disagree": 0}, "on_each_pair's_order": {"agree": 2, "disagree": 0, "too_close_to_tell": 1}}, "PBE0-D3(BJ) against ωB97M-V": {"on_each_member's_sign": {"agree": 3, "disagree": 0}, "on_each_pair's_order": {"agree": 3, "disagree": 0}, "mean_difference": 0.967, "mean_absolute_difference_as_percent_of_the_mean_size": 3.9, "mean_absolute_difference_in_changes_between_members_as_percent_of_their_mean_size": 7.0}, "r²SCAN-D4 against ωB97M-V": {"on_each_member's_sign": {"agree": 3, "disagree": 0}, "on_each_pair's_order": {"agree": 2, "disagree": 0, "too_close_to_tell": 1}, "mean_difference": -5.07, "mean_absolute_difference_as_percent_of_the_mean_size": 9.6, "mean_absolute_difference_in_changes_between_members_as_percent_of_their_mean_size": 7.5}, "LC-ωPBE-D3(BJ) against ωB97M-V": {"on_each_member's_sign": {"agree": 3, "disagree": 0}, "on_each_pair's_order": {"agree": 3, "disagree": 0}, "mean_difference": 3.97, "mean_absolute_difference_as_percent_of_the_mean_size": 7.5, "mean_absolute_difference_in_changes_between_members_as_percent_of_their_mean_size": 11.2}, "ωB97M-V in C-PCM against ωB97M-V": {"on_each_member's_sign": {"agree": 3, "disagree": 0}, "on_each_pair's_order": {"agree": 3, "disagree": 0}, "mean_difference": 5.4, "mean_absolute_difference_as_percent_of_the_mean_size": 10.2, "mean_absolute_difference_in_changes_between_members_as_percent_of_their_mean_size": 1.4}, "CCSD(T) against ωB97M-V": {"on_each_member's_sign": {"agree": 2, "disagree": 0}, "on_each_pair's_order": {"agree": 1, "disagree": 0}, "mean_difference": 6.45, "mean_absolute_difference_as_percent_of_the_mean_size": 18.6, "mean_absolute_difference_in_changes_between_members_as_percent_of_their_mean_size": 39.0}}}, {"quantity": "the path's highest free energy above the separate reactants at 25 °C, in kJ/mol", "methods_and_checks": ["Each cluster is a free molecule, whose name gives the bond that breaks after a dash, or as atoms 1 and 2 of its SMILES, and one step's rate isn't a film's etch rate. The functionals' values are def2-TZVPD single points by PySCF 2.15.1, in SMD water unless another continuum is named, on B3LYP-D4's structures, which a learned potential proposed, and with B3LYP-D4's vibrations. Any CCSD(T) is Psi4 1.11's DLPNO, with MP2's correction to the basis limit and ωB97M-V's solvation. The separate reactants are the cluster alone, and the etchant with its waters, each at 1 mol/L but for water, which is pure. Every method's barrier is along the path whose top is the lowest found by ωB97M-V, though it may start from a minimum beside that path, and every method's highest free energy is on that same path, which needn't be the lowest by the other methods. These calculations missed their check against measurements. ωB97M-V's barriers are 13 kJ/mol (17%) off on average for molecules in water, and order 49 of 53 clearly different pairs rightly, but its differences are about as far off as the measured ones are large. Against films' etch rates it's 27 kJ/mol (30%) off for Si, Ge and their compounds, and 44 (54%) too low for metals' oxides. It orders only 24 of 35 clear pairs of films rightly, and wrongly makes nitride faster than silica in dilute HF, and Ge slower than Si in H₂O₂.", "The etchant's parts start together, and the cost of bringing them together from a dilute bath is left out."], "members": [{"member": "SiF₃–H", "ωB97M-V": 31.7, "PBE0-D3(BJ)": 33.8, "r²SCAN-D4": 29.2, "LC-ωPBE-D3(BJ)": 33.1, "CCSD(T)": 37.0, "ωB97M-V in C-PCM": 36.6}, {"member": "Si(SiH₃)F₂–H", "ωB97M-V": 32.5, "PBE0-D3(BJ)": 36.6, "r²SCAN-D4": 29.9, "LC-ωPBE-D3(BJ)": 41.1, "CCSD(T)": 45.2, "ωB97M-V in C-PCM": 42.3}, {"member": "Si(SiH₃)₃–H", "ωB97M-V": 88.8, "PBE0-D3(BJ)": 87.2, "r²SCAN-D4": 82.9, "LC-ωPBE-D3(BJ)": 91.5, "ωB97M-V in C-PCM": 94.4}], "agreement": {"margin": 4.0, "all methods": {"on_each_member's_sign": {"agree": 3, "disagree": 0}, "on_each_pair's_order": {"agree": 2, "disagree": 0, "too_close_to_tell": 1}}, "PBE0-D3(BJ) against ωB97M-V": {"on_each_member's_sign": {"agree": 3, "disagree": 0}, "on_each_pair's_order": {"agree": 2, "disagree": 0, "too_close_to_tell": 1}, "mean_difference": 1.53, "mean_absolute_difference_as_percent_of_the_mean_size": 5.1, "mean_absolute_difference_in_changes_between_members_as_percent_of_their_mean_size": 10.0}, "r²SCAN-D4 against ωB97M-V": {"on_each_member's_sign": {"agree": 3, "disagree": 0}, "on_each_pair's_order": {"agree": 2, "disagree": 0, "too_close_to_tell": 1}, "mean_difference": -3.67, "mean_absolute_difference_as_percent_of_the_mean_size": 7.2, "mean_absolute_difference_in_changes_between_members_as_percent_of_their_mean_size": 6.0}, "LC-ωPBE-D3(BJ) against ωB97M-V": {"on_each_member's_sign": {"agree": 3, "disagree": 0}, "on_each_pair's_order": {"agree": 2, "disagree": 0, "too_close_to_tell": 1}, "mean_difference": 4.23, "mean_absolute_difference_as_percent_of_the_mean_size": 8.3, "mean_absolute_difference_in_changes_between_members_as_percent_of_their_mean_size": 12.6}, "ωB97M-V in C-PCM against ωB97M-V": {"on_each_member's_sign": {"agree": 3, "disagree": 0}, "on_each_pair's_order": {"agree": 2, "disagree": 0, "too_close_to_tell": 1}, "mean_difference": 6.77, "mean_absolute_difference_as_percent_of_the_mean_size": 13.3, "mean_absolute_difference_in_changes_between_members_as_percent_of_their_mean_size": 8.6}, "CCSD(T) against ωB97M-V": {"on_each_member's_sign": {"agree": 2, "disagree": 0}, "on_each_pair's_order": {"agree": 0, "disagree": 0, "too_close_to_tell": 1}, "mean_difference": 9.0, "mean_absolute_difference_as_percent_of_the_mean_size": 28.0, "mean_absolute_difference_in_changes_between_members_as_percent_of_their_mean_size": null}}}]}